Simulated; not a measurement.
{"title": "Diffusion of F through Zr, as an interstitial", "series": ["F in elemental metals, between the sites", "Light impurities in Zr, between the sites"], "method": "Plane-wave PAW DFT in VASP 6.6.1, in a neutral periodic cell of the ideal crystal, of fixed size, with no spin–orbit coupling. The supercells have no spin, though PBEsol tested the guest's main structures for a moment. The learned potentials PET-MAD-S 1.6 and PET-OMat-S 1.0 proposed structures and shaped the optimiser's steps, and give none of the values. r²SCAN relaxed them with quicker settings: a coarse 2×2×2 k-mesh, a smearing of 0.2 eV, a cutoff of 400 eV, and softer PAW datasets, some with fewer semicore shells. Those also gave the guest's force constants, by central differences with the host held still. Its final energies are single points at 500 eV, with the recommended or harder datasets, on a 5×5×4 mesh in the coarse mesh's density (Harris's energy), extrapolated from a smearing of 0.1 eV to none. For those each structure was given any symmetry that it had within 0.1 Å, and stretched to those datasets' lattice, which was relaxed at 800 eV. r²SCAN+rVV10, PBEsol and RPBE gave single points at those structures on the coarse mesh, stretched to each one's own lattice (for r²SCAN+rVV10 only to first order, by the pressure), and take r²SCAN's correction for the mesh and its force constants. Each relaxed its own gases and elements.", "search": "Between them the potentials found 5 forms and tried 50 paths. r²SCAN's runs on those that could matter numbered 6 for single points, 1 for relaxations and 1 for searches for saddles. Each new saddle that converged was followed down to its ends. Twenty random cases were searched again, harder and from another seed but with the same potentials. They gave no path that was over 0.02 eV (1%) lower. The guest may push out a host atom that stays near, but the crystal has no other defect. In a real film, grain boundaries are often much faster than the lattice.", "definitions": "A migration barrier is the highest saddle of the lowest path found on which the guest can travel without end in those directions, over its lowest form. Directions are on the conventional cell's three axes. The diffusivity is a lone interstitial's, from harmonic transition-state theory for each hop found, summed over the crystal's network of them. It counts only the guest's own vibrations, and leaves out the host's, tunnelling, recrossing, expansion, melting and changes of phase. The theory fails where a barrier is under a few kT, and an error of 0.1 eV is 0.75 decades at 400 °C. The activation energy and D₀ are those of the tangent to ln D against 1/kT. The permeability is the interstitials' steady flux times a film's thickness, with 1 bar of each named gas on one side and no guest on the other. It assumes a dilute solution, surfaces in equilibrium with the gases, and that no compound of the guest forms, so under a reactive gas it's only a coefficient, to be scaled down to the guest's real activity. A relaxation volume is the defect's swelling of the crystal at a fixed shape: the rise in the cell's pressure times its volume, over the bulk modulus for an even scaling of the perfect crystal. A free crystal's can differ much where the crystal is anisotropic or its atoms shift under pressure, and a small one even in sign. The strain energy is roughly what the even swelling would release, and hasn't been taken off.", "known_errors": "We found no sound measurement for this sort of guest and host, so these values are unchecked. In tests, a still finer mesh moved barriers by up to 0.04 eV (3%) in eight cases, harder datasets at 600 eV by up to 0.01 eV (1%) in six, and a self-consistent density by as much in five. The fine mesh's own correction can be 0.2 eV (about 10%), so the path that the coarse one chose may not be quite the lowest. The cell's size wasn't tested. Relaxation volumes come from the coarse mesh, and were up to 12% off for five interstitials, and probably about 20% for copper's vacancy, though one doubtful test gave 50%. A hop that seemed to lie well under the highest had only one single point, which can miss its top.", "host": {"name": "Zr", "structure": "hexagonal close-packed", "space_group": "P6_3/mmc (194)", "r²SCAN lattice constants, Å": [3.245, 3.245, 5.156], "r²SCAN bulk modulus, under a uniform stretch with no relaxation, GPa": 96, "supercell": "96 sites, about 13 Å or more from their images"}, "traps": "In r²SCAN, a vacancy binds this guest by 0.56 eV. Such traps lower the effective diffusivity, but not the steady permeation by interstitials.", "values": {"migration barrier in all three dimensions, eV": {"static": {"r²SCAN": 1.33, "r²SCAN+rVV10": 1.38, "PBEsol": 1.21, "RPBE": 1.06}, "with zero-point energies": {"r²SCAN": 1.32, "r²SCAN+rVV10": 1.38, "PBEsol": 1.21, "RPBE": 1.06}}, "agreement": "r²SCAN, r²SCAN+rVV10, PBEsol and RPBE put the lowest static barrier from 1.06 to 1.38 eV, a spread of 24% of r²SCAN's value.", "diffusivity in the fastest direction": {"direction, in r²SCAN at 400 °C": "All lie within 0.2 decades.", "log₁₀ D, with D in m²/s": {"100 °C": {"r²SCAN": -24.3, "r²SCAN+rVV10": -25.0, "PBEsol": -22.7, "RPBE": -20.7}, "400 °C": {"r²SCAN": -16.3, "r²SCAN+rVV10": -16.7, "PBEsol": -15.4, "RPBE": -14.3}, "800 °C": {"r²SCAN": -12.6, "r²SCAN+rVV10": -12.8, "PBEsol": -12.0, "RPBE": -11.3}}, "activation energy at 400 °C, eV": {"r²SCAN": 1.33, "r²SCAN+rVV10": 1.38, "PBEsol": 1.21, "RPBE": 1.07}, "log₁₀ D₀ at 400 °C, with D₀ in m²/s": {"r²SCAN": -6.3, "r²SCAN+rVV10": -6.3, "PBEsol": -6.3, "RPBE": -6.3}}, "diffusivity in the slowest direction": {"direction, in r²SCAN at 400 °C": "All lie within 0.2 decades.", "log₁₀ D, with D in m²/s": {"100 °C": {"r²SCAN": -24.3, "r²SCAN+rVV10": -25.0, "PBEsol": -22.7, "RPBE": -20.8}, "400 °C": {"r²SCAN": -16.3, "r²SCAN+rVV10": -16.7, "PBEsol": -15.4, "RPBE": -14.3}, "800 °C": {"r²SCAN": -12.6, "r²SCAN+rVV10": -12.8, "PBEsol": -12.0, "RPBE": -11.4}}, "activation energy at 400 °C, eV": {"r²SCAN": 1.33, "r²SCAN+rVV10": 1.38, "PBEsol": 1.21, "RPBE": 1.07}, "log₁₀ D₀ at 400 °C, with D₀ in m²/s": {"r²SCAN": -6.4, "r²SCAN+rVV10": -6.4, "PBEsol": -6.4, "RPBE": -6.4}}, "log₁₀ of the permeability in the fastest direction, in atoms m⁻¹ s⁻¹": {"under F₂": {"100 °C": {"r²SCAN": 57.2, "r²SCAN+rVV10": 57.9, "PBEsol": 52.3, "RPBE": 48.0}, "400 °C": {"r²SCAN": 39.8, "r²SCAN+rVV10": 40.2, "PBEsol": 37.1, "RPBE": 34.7}, "800 °C": {"r²SCAN": 31.8, "r²SCAN+rVV10": 32.1, "PBEsol": 30.1, "RPBE": 28.6}}, "under HF and H₂": {"100 °C": {"r²SCAN": 19.7, "r²SCAN+rVV10": 20.5, "PBEsol": 15.2, "RPBE": 12.3}, "400 °C": {"r²SCAN": 18.9, "r²SCAN+rVV10": 19.3, "PBEsol": 16.4, "RPBE": 14.8}, "800 °C": {"r²SCAN": 18.6, "r²SCAN+rVV10": 18.9, "PBEsol": 17.0, "RPBE": 16.0}}}}, "the lowest form, in r²SCAN": {"form": "The guest lies 2.27 Å from the nearest site, which is one of Zr.", "guest's nearest atoms' distances, Å": {"Zr": [2.36, 2.36, 2.36, 2.36, 2.36, 2.36]}, "guest's Bader charge, e": -0.91, "guest's Bader volume, Å³": 9.4, "quanta of the guest's vibrations, meV": [35, 35, 36], "relaxation volume, Å³": 4.7, "strain energy of the fixed cell, eV": 0.0, "atoms around the guest (x y z from it, Å)": "Zr 0.00 1.94 -1.34; Zr -1.68 -0.97 -1.34; Zr 1.68 -0.97 -1.34; Zr -1.68 0.97 1.34; Zr 1.68 0.97 1.34; Zr 0.00 -1.94 1.34; Zr -3.25 1.88 -1.29; Zr 3.25 1.88 -1.29"}, "the highest saddle for travel in all three dimensions, in r²SCAN": {"on a hop in which": "the guest moves 2.05 Å", "form": "The guest lies 1.83 Å from the nearest site, which is one of Zr.", "guest's nearest atoms' distances, Å": {"Zr": [2.12, 2.14, 2.14, 2.73]}, "guest's Bader charge, e": -0.9, "guest's Bader volume, Å³": 10.2, "quanta of the guest's vibrations across the path, meV": [49, 50], "relaxation volume, Å³": 11.5, "strain energy of the fixed cell, eV": 0.02, "atoms around the guest (x y z from it, Å)": "Zr 0.78 -0.45 -1.92; Zr 0.68 1.75 1.04; Zr -1.17 -1.46 1.04; Zr 2.23 -1.29 0.91; Zr -1.07 2.52 -1.75; Zr -2.72 -0.33 -1.75; Zr -2.71 1.57 0.92; Zr 0.61 -0.35 3.52"}, "path": {"about": "These hops can be repeated without end, with any steps between forms that differ by under 0.35 Å, which are taken to have no barrier and aren't listed. Energies here are r²SCAN's with the quicker settings, which can be 0.1 eV or more off, over form A, which is the lowest. A form with no energy wasn't fully relaxed in DFT, and its shape may be a learned potential's.", "forms": {"A": {"energy, eV": 0.0, "form": "The guest lies 2.27 Å from the nearest site, which is one of Zr.", "guest's nearest atoms' distances, Å": {"Zr": [2.36, 2.36, 2.36, 2.36, 2.36, 2.36]}}, "B": {"energy, eV": null, "form": "The guest lies 1.92 Å from the nearest site, which is one of Zr.", "guest's nearest atoms' distances, Å": {"Zr": [2.13, 2.13, 2.13, 2.2]}}}, "hops": [{"from": "A", "to": "B", "in which": "the guest moves 2.05 Å", "top, eV": 1.31}, {"from": "B", "to": "A", "in which": "the guest moves 2.05 Å", "top, eV": 1.31}]}, "run_times": ["a perfect crystal, relaxed in r²SCAN in VASP, 3 runs (2 atoms): 58 to 210 s each on 32 vCPUs (AMD EPYC, Intel Xeon).", "a perfect crystal, relaxed in PBEsol in VASP, 2 runs (2 atoms): 96 to 105 s each on 32 vCPUs (AMD EPYC).", "a perfect crystal, relaxed in RPBE in VASP, 2 runs (2 atoms): 82 to 94 s each on 32 vCPUs (AMD EPYC).", "a perfect crystal, relaxed in r²SCAN+rVV10 in VASP, 2 runs (2 atoms): 216 to 293 s each on 32 vCPUs (AMD EPYC).", "a reference gas, relaxed in r²SCAN in VASP, with its vibrations, 3 runs (2 atoms): 197 to 355 s each on 16 vCPUs (AMD EPYC, Intel Xeon).", "a reference gas, relaxed in PBEsol in VASP, with its vibrations, 3 runs (2 atoms): 142 to 195 s each on 16 vCPUs (AMD EPYC, Intel Xeon).", "a reference gas, relaxed in RPBE in VASP, with its vibrations, 3 runs (2 atoms): 90 to 153 s each on 16 vCPUs (AMD EPYC).", "a reference gas, relaxed in r²SCAN+rVV10 in VASP, with its vibrations, 3 runs (2 atoms): 550 to 829 s each on 16 vCPUs (AMD EPYC).", "single points in r²SCAN and r²SCAN+rVV10 in VASP, with Bader charges by critic2, and r²SCAN's levels on the fine mesh, 3 runs (96 to 97 atoms): 4,194 to 6,910 s each on 32 vCPUs (AMD EPYC, Intel Xeon).", "a PBEsol single point in VASP, on the coarse mesh, 3 runs (96 to 97 atoms): 972 to 1,679 s each on 16 vCPUs (AMD EPYC).", "a RPBE single point in VASP, on the coarse mesh, 3 runs (96 to 97 atoms): 1,122 to 1,574 s each on 16 vCPUs (AMD EPYC).", "a search for forms and paths with the learned potential PET-MAD-S 1.6, which only proposes structures (97 atoms): 554 s on 8 vCPUs (AMD EPYC).", "a search for forms and paths with the learned potential PET-OMat-S 1.0, which only proposes structures (97 atoms): 214 s on 8 vCPUs (AMD EPYC).", "the choice of the next runs, with any further paths from the learned potential PET-MAD-S 1.6, 3 runs: 2 to 3 s each on 4 vCPUs (AMD EPYC).", "a r²SCAN single point in VASP, to screen a proposed structure, 6 runs (97 atoms): 1,300 to 2,571 s each on 16 vCPUs (AMD EPYC, Intel Xeon).", "a r²SCAN relaxation in VASP, with the guest's force constants (97 atoms): 5,648 s on 32 vCPUs (AMD EPYC).", "a r²SCAN search for a saddle in VASP, with the guest's force constants and a descent to its ends (97 atoms): 10,243 s on 32 vCPUs (AMD EPYC).", "PBEsol single points in VASP, with and without spin, 2 runs (97 atoms): 3,156 to 4,966 s each on 16 vCPUs (AMD EPYC)."]}